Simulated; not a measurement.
{"formula": "Rb3Pt2O6", "space_group": "R-3", "property": "plasma frequency and Fermi velocity", "method": {"name": "r²SCAN", "program": "The DFT code and BoltzTraP2 26.3.1", "known_error": "In our tests on 28 metals, its plasma frequencies missed the measured ones by 13% in the median and were mostly too high, most of all in the magnets Fe and FeSn, at 1.7 and 2.6 times the measured."}, "notes": ["BoltzTraP2 interpolated the bands from 16406 irreducible k-points. The sums over the Fermi surface are at 300 K, without spin–orbit coupling. The plasma frequency is Drude's, unscreened. All electrons are taken to have one mean free path λ, which isn't calculated. Correlations that make electrons heavier are left out.", "These are the figures of the magnetic order that is given, and can change much with that order.", "The remaining notes are on the crystal's structure and ground state.", "Without a U, r²SCAN can turn an insulating oxide or halide with moments into a metal.", "r²SCAN can give a metal moments that are too large, or that the real one lacks, and can choose the wrong order."], "caution": "Some of these results are doubtful; see the notes after them.", "values": {"plasma_frequency_eV": 0.88, "rms_fermi_velocity_1e5_m_per_s": 1.76, "resistivity_times_mean_free_path_1e-16_ohm_m2": 125, "lowest_plasma_frequency_eV": 0.11, "highest_plasma_frequency_eV": 1.51, "resistivity_times_mean_free_path_along_best_axis_1e-16_ohm_m2": 42.6, "resistivity_times_mean_free_path_along_worst_axis_1e-16_ohm_m2": null, "spin_polarisation_of_current_percent": -100}, "structure": {"cell": {"a": 11.145, "c": 11.144}, "sites": [["Rb", "18f", 0.0212, 0.3914, 0.3506], ["Pt", "3a", 0, 0, 0], ["Pt", "3b", 0, 0, 0.5], ["Pt", "6c", 0, 0, 0.2498], ["O", "18f", 0.0174, 0.1384, 0.3753], ["O", "18f", 0.0205, 0.14, 0.875]], "relaxed_in": "r²SCAN", "starting_structure": "a guess, made by putting other elements into another crystal's structure, and relaxing or resizing it with learned potentials"}, "ground_state": {"method": "r²SCAN", "program": "dft", "energy_above_hull_meV_per_atom": 0, "magnetic_order": "ferromagnetic", "kind_of_order_is_decided_in_this_method": false}, "notes_on_the_results": {"notes": ["The plasma frequency is 0.11 eV in the ab plane and 1.51 along c, with a root mean square of 0.88.", "The resistivity times λ is 3800 × 10⁻¹⁶ Ω m² in the ab plane and 42.6 along c, with a harmonic mean of 125. A product of over 999 isn't given as a value, since it is only rough, and the k-mesh's noise can make it far too low.", "The mean plasma frequency is 0.04 eV for the majority spin and 0.88 eV for the minority spin, which add in squares. In these sums the two spins have 0.00 and 0.17 states per eV and atom. With one relaxation time, the current's spin polarisation is 100%, in favour of the minority spin.", "A plasma frequency under 0.2 eV may be mostly the k-mesh's noise.", "Its free electrons move almost only along one direction. Such a metal often opens a gap by a Peierls distortion, which needs a larger cell or less symmetry than the relaxation allows.", "The remaining notes are on the crystal's structure and ground state.", "The magnetic order is undecided, since the lowest states are too close to rank with confidence.", "The ground state's Fermi level lies about 0.3 eV below a gap of about 2.4 eV, with 2 holes between them for every 22 atoms.", "The moments vanish in a run with spin–orbit coupling, so the magnetic order that is given may exist only without it."]}, "run_times": {"this_property": ["r²SCAN single point with band energies, 52 runs (22 atoms, 320 k-points, spin-polarised): from 52 s (bands at 96 k-points) to 6.9 min (bands at 578 k-points) on 16 vCPUs, summing to 2.5 h.", "BoltzTraP2, band interpolation and Boltzmann transport, 5 runs (22 atoms, 8 bands): from 3 s (46 irreducible k-points) to 30 s (2,300 irreducible k-points) on 4 vCPUs (AMD EPYC), summing to 45 s.", "BoltzTraP2, band interpolation and Boltzmann transport, 2 runs (22 atoms, 8 bands): 92 s (5,782 irreducible k-points) and 19 min (16,406 irreducible k-points) on 32 vCPUs.", "Together these used 52 vCPU-hours."]}}